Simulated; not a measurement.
{"formula": "SrSc5In3", "space_group": "P6_3/mcm", "property": "magnetic ground state among collinear orders", "method": {"name": "r²SCAN", "program": "dft", "known_error": "On metals with no moment on V to Ni or in an f shell in our tests, it told rightly whether a magnet has a net moment or is an antiferromagnet in 4 of 7, gave moments to 7 of 18 that have no magnetic order, and made weak magnets' moments several times too large. Its competing phases and elements may have used any of our builds. Put on one zero, their energies agreed within 0.13 meV per atom in nine of ten, but about one magnetic run in fifty ended in another state."}, "notes": ["The moments are spins alone, and a site's is that within a sphere whose radius is about 0.4 of its atom's shortest bond.", "A label such as Sc1 counts that element's sites, in the structure's order.", "The polarisation is averaged over about 0.1 eV.", "r²SCAN can give a metal moments that are too large, or that the real one lacks, and can choose the wrong order."], "caution": "Some of these results are doubtful; see the notes after them.", "values": {"magnetic_order": "ferromagnetic", "kind_of_order_is_decided_in_this_method": false, "net_moment_μB_per_formula_unit": 1.8, "magnetisation_T": 0.094, "site_moments_μB": {"Sc1": 0.42, "Sc2": 0.15, "In": -0.04}, "spin_polarisation_at_fermi_level_percent": 71, "list_of_orders": [{"order": "parallel spins", "energy_meV_per_magnetic_atom": 0}, {"order": "spins opposed in none of the Sc1–Sc1 pairs at 3.26 Å and 1/3 at 5.15 Å", "energy_meV_per_magnetic_atom": 5.7}, {"order": "spins opposed in half of the Sc1–Sc1 pairs at 3.26 Å and none at 5.15 Å", "energy_meV_per_magnetic_atom": 11.7}, {"order": "spins opposed in none of the Sc1–Sc1 pairs at 3.26 Å and 2/3 at 5.15 Å", "energy_meV_per_magnetic_atom": 18.0}]}, "structure": {"cell": {"a": 8.913, "c": 6.516}, "sites": [["Sc", "4d", "1/3", "2/3", 0], ["Sc", "6g", 0.3398, 0, 0.25], ["Sr", "2b", 0, 0, 0], ["In", "6g", 0.6608, 0, 0.25]], "relaxed_in": "r²SCAN", "starting_structure": "a guess, made by putting other elements into a known structure and scaling its cell"}, "ground_state": {"method": "r²SCAN", "program": "dft", "energy_above_hull_meV_per_atom": 108}, "notes_on_the_results": {"notes": ["By their coarse meshes of k-points, the list's energies can be several meV off.", "The magnetic order is undecided, since the lowest states are too close to rank with confidence. One of them has opposed spins and no net moment, and the values are for another.", "This is the lowest state found from 13 collinear starts. The list's distances and energies, per magnetic atom, are from rougher runs with fewer k-points, on the structure relaxed from parallel spins. With the two compared states relaxed and with the full k-points, the best other state of short period lies 3.2 meV per magnetic atom higher. An order that turns over less often, as with two layers up and two down, or unevenly, as with one spin in four, lies closer to parallel spins, at +2.6 meV per magnetic atom with the full k-points, but isn't counted as the best other state. The list leaves out further states, from +19.0 up. The atoms that count as magnetic here are 2/5 of the Sc."]}}